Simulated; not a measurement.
{"property": "binding of a point defect to a dislocation", "host": "Al", "host_structure": "fcc", "dislocation": "1/2⟨110⟩ edge dislocation", "burgers_vector": "1/2⟨110⟩, 2.84 Å long", "line": "⟨112⟩", "glide_plane": "{111}", "defect": "interstitial O", "series": ["Interstitials at the 1/2⟨110⟩ edge dislocation in Al, by defect", "Interstitial O at the dislocations of Al, by dislocation", "Interstitial O at the 1/2⟨110⟩ edge dislocation in fcc elements, by host"], "definition": "The defect's energy in the perfect crystal less that at its best place found at the core, each over the same cell without it, so that a positive value means attraction. The defect is defined by the atoms added and removed, and may take any shape.", "cell": "A periodic cell of 744 atoms, 9.8 Å long along the line, has two straight dislocations of opposite sign. Each lies 25 Å from the nearest other, and the cell was strained to cancel its mean normal stresses across the line, which leaves shear stresses of up to 0.4 GPa. Like dislocations repeat every 44 Å on a glide plane, which makes a split or spread core narrower than a lone one. One dislocation takes the defect.", "method": "Plane-wave PAW DFT in our DFT code, at 0 K, with no vibrations or spin–orbit coupling. Every run has a cutoff of 330 eV (the middle of its fade, and below the program's default for many elements) and Gaussian smearing of 0.25 eV. PBEsol relaxed the structures, at its own lattice. The values in r²SCAN and RPBE are single points on those, scaled to each one's own volume. Each supercell's energy follows our DFT code's search for lower electronic states, magnetic ones included. The reference is a perfect supercell of 288 atoms with the same length along the line. Forces are under 0.02 eV/Å, with the atoms over 11 Å across the line from the defect held, on a 1×1×2 k-mesh that is shifted by a quarter step. Half-shifted meshes of 2×2×7 and 3×3×7 in the two cells, run from the same moments with no new search, change PBEsol's binding by -0.04 eV, which is added to each method's value. They also decide between places within 0.08 eV.", "search": "At the core the learned potential PET-MAD made 72 relaxations, from unlike hollows and other places and from random leaps. DFT relaxed 4 structures: the lowest of those. The perfect crystal was searched likewise, with 1 in DFT.", "known_errors": "This kind of calculation narrowly missed its check against measurements. r²SCAN gave 9 of 13 bindings within a factor of 1.5 (median error 18%), while H in Al, N in Fe, O in Ta and Ag in Al were 36 to 70% too weak. Differences between like cases had 13 of 16 signs right, but a median error of 53%, where 50% was allowed. That covers only the hosts Al, Fe, Ni, Cu, Ag, Ta and W. In a test with embedded-atom potentials, this cell bound a vacancy 16% more strongly in Al and 26% more strongly in Cu than a cell over twice as wide. In 5 DFT repeats, a line at least half as long again changed the binding by 0.015 eV (3%) on average. In 11 random cases, a search twice as wide and from another seed changed none by over 0.03 eV (3%). On nine bindings in Al, Cu, Mo and W, eight of them in smaller cells, r²SCAN in VASP differed by 0.012 eV (2%) on average, and by at most 0.035 eV (9%). On 27 in Al, Nb and Ta it differed by 0.029 eV (4%) on average, and most for Fe, whose moments differed too: by 0.12 eV (14%) in Ta, and by 0.23 eV in Nb, where our DFT code found no binding. In 58 tests of r²SCAN, PBEsol and RPBE on small cells, these settings gave forces within 0.5% of those at 600 eV with the default cores.", "binding_energy_eV": {"PBEsol": 0.17, "r²SCAN": 0.25, "RPBE": 0.18}, "agreement": "All find attraction. They span 0.08 eV, or 40% of their mean size.", "by_place": {"about": "PBEsol's binding at each unlike place that it relaxed, on the relaxations' mesh, plus the finer meshes' change of the best place's binding. So the other rows can be 0.1 eV off.", "columns": ["x from the core's middle (Å)", "y", "the clean site's volume (% over the crystal's)", "nearest atoms", "binding (eV)"], "rows": [[-0.9, 1.7, 5.7, "4 Al at 1.92–1.95 Å", 0.17], [-4.0, 1.9, 5.2, "4 Al at 1.91–1.94 Å", 0.12], [-2.4, 3.1, 5.5, "4 Al at 1.88–1.93 Å", 0.11], [-0.8, 1.0, 4.1, "4 Al at 1.87–1.97 Å", 0.06]]}, "structures_in_PBEsol": {"about": "Of the main states. Atoms are given in Å from the guest, with z along the line, and at the core y normal to {111}. The crystal's nearest neighbours are 2.84 Å apart. An interstitial's clean site is the six nearest atoms of the clean cell. A Löwdin charge depends on its basis, and suits only a comparison of the two places.", "clean_core": {"atoms_unlike_the_crystal's_by_common_neighbour_analysis_in_4.92_ang_of_line": {"hcp": 7, "other": 8}}, "at_the_core": {"ang_from_the_core's_middle": 2.0, "side": "away from the extra half-plane (stretched)", "clean_site's_Voronoi_volume_percent_over_the_crystal's": 5.7, "nearest_atoms": "4 Al at 1.92–1.95 Å", "host_atoms_that_moved_over_0.3_bonds": 0, "Lowdin_charge_e": -0.73, "moment_added_to_the_cell_muB": 0.0, "atoms": ["O 0.00 0.00 0.00", "Al 0.02 -0.43 1.87", "Al 0.02 1.92 -0.08", "Al 1.71 -0.41 -0.83", "Al -1.70 -0.40 -0.87", "Al 0.11 -2.95 0.41", "Al -0.03 -0.41 -3.26", "Al -1.52 1.88 2.38", "Al 1.56 1.86 2.40", "Al 1.57 1.83 -2.56", "Al -1.54 1.86 -2.57", "Al -3.21 -0.33 1.57", "Al -3.04 1.92 -0.14", "Al 3.17 -0.37 1.66", "Al 3.10 1.87 -0.11", "Al -1.21 -2.78 -2.05", "Al -2.54 -2.74 0.44", "Al 1.43 -2.77 -2.09", "Al 2.76 -2.76 0.39", "Al -1.22 -2.77 2.86", "Al 1.44 -2.75 2.83"]}, "in_the_perfect_crystal": {"nearest_atoms": "4 Al at 1.88–1.89 Å", "host_atoms_that_moved_over_0.3_bonds": 0, "Lowdin_charge_e": -0.74, "moment_added_to_the_cell_muB": 0.0, "atoms": ["O 0.00 0.00 0.00", "Al 0.01 1.88 0.00", "Al 0.01 -0.63 1.78", "Al -1.53 -0.63 -0.89", "Al 1.54 -0.63 -0.88", "Al 0.00 -0.60 -3.28", "Al -2.85 1.75 -0.01", "Al -1.41 1.75 2.48", "Al 1.42 1.75 2.47", "Al -2.86 -0.60 1.64", "Al -1.43 1.75 -2.47", "Al 2.86 -0.60 1.64", "Al 0.00 -2.91 -1.65", "Al 2.86 1.75 -0.01", "Al -1.43 -2.92 0.82", "Al 1.44 1.75 -2.47", "Al 1.44 -2.91 0.83"]}}, "run_times": ["PBEsol relaxation of the host alone in the dipole's cell, with a search for lower electronic states, in our DFT code (744 atoms): 41 s on one H100.", "a search of a defect's sites and shapes, with the learned potential PET-MAD, 2 runs (288 to 744 atoms): 401 to 414 s each on 16 vCPUs (AMD EPYC).", "PBEsol relaxation of the defect in the dipole's cell, with a search for lower electronic states, in our DFT code, 4 runs (745 atoms): 41 to 48 s each on one H200.", "PBEsol single point of the host alone in the dipole's cell, on a finer mesh, in our DFT code (744 atoms): 31 s on one H100.", "PBEsol single point of the defect in the dipole's cell, on a finer mesh, in our DFT code, 2 runs (745 atoms): 34 to 37 s each on one H100.", "PBEsol single point of the defect in the dipole's cell, on a finer mesh, in our DFT code (745 atoms): 34 s on one H200.", "r²SCAN single point of the defect in the dipole's cell, with a search for lower electronic states, in our DFT code (745 atoms): 53 s on one H100.", "r²SCAN single point of the host alone in the dipole's cell, with a search for lower electronic states, in our DFT code (744 atoms): 47 s on one H100.", "RPBE single point of the defect in the dipole's cell, with a search for lower electronic states, in our DFT code (745 atoms): 35 s on one H200.", "RPBE single point of the host alone in the dipole's cell, with a search for lower electronic states, in our DFT code (744 atoms): 30 s on one H200.", "PBEsol relaxation of the host alone in the perfect supercell, with a search for lower electronic states, in our DFT code (288 atoms): 209 s on 8 vCPUs (AMD EPYC).", "PBEsol relaxation of the defect in the perfect supercell, with a search for lower electronic states, in our DFT code (289 atoms): 290 s on 8 vCPUs (AMD EPYC).", "PBEsol single point of the host alone in the perfect supercell, on a finer mesh, in our DFT code (288 atoms): 161 s on 32 vCPUs (AMD EPYC).", "PBEsol single point of the defect in the perfect supercell, on a finer mesh, in our DFT code (289 atoms): 145 s on 32 vCPUs (AMD EPYC).", "r²SCAN single point of the defect in the perfect supercell, with a search for lower electronic states, in our DFT code (289 atoms): 515 s on 8 vCPUs (AMD EPYC).", "r²SCAN single point of the host alone in the perfect supercell, with a search for lower electronic states, in our DFT code (288 atoms): 309 s on 8 vCPUs (AMD EPYC).", "RPBE single point of the defect in the perfect supercell, with a search for lower electronic states, in our DFT code (289 atoms): 351 s on 8 vCPUs (AMD EPYC).", "RPBE single point of the host alone in the perfect supercell, with a search for lower electronic states, in our DFT code (288 atoms): 231 s on 8 vCPUs (AMD EPYC)."]}